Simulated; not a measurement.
{"formula": "Mg4Rh3", "space_group": "I4/mmm", "property": "orbital make-up of the electronic states", "method": {"name": "r²SCAN, with Löwdin's projections of the states", "program": "our DFT code", "known_error": "In our tests on 61 crystals, our DFT code and VASP agreed within 0.05 eV on a centre and 1 point on a share nine times in ten, but another choice of orbitals often changes a share by 10 to 60% of itself, and typically moves a centre by 0.1 eV, or by 0.3 for an early metal's d and 0.7 for a metal's p."}, "notes": ["Our DFT code projects the states on free atoms' orbitals, made orthogonal by Löwdin's method, and our own script averages over energy, so counts and shares are approximate.", "A shell's centre is the mean energy of the middle 80% of its filled states, over all its element's atoms, and its marks are the means around their 10% and 90% points. Its count includes its share of the bonds, so a formally empty shell has one too.", "Energies are from the Fermi level, and states are counted down to −12 eV. A shell may have gaps between its marks, so its centre is a mean and needn't be a level. Weight in a distant band can pull a mark far out, and the centre too.", "Densities of states are of both spins, and are converged to about 5%, except beside narrow peaks and in dips. Those at the Fermi level are averaged over about 0.1 eV, so beside a steep edge they take in its tail."], "caution": "Some of these results are doubtful; see the notes after them.", "structure": {"cell": {"a": 3.131, "c": 22.348}, "sites": [["Mg", "4e", 0, 0, 0.2983], ["Mg", "4e", 0, 0, 0.4318], ["Rh", "2a", 0, 0, 0], ["Rh", "4e", 0, 0, 0.1386]], "relaxed_in": "r²SCAN", "starting_structure": "a guess, made by putting other elements into another crystal's structure, and relaxing or resizing it with learned potentials"}, "values": {"filled_shells": {"Rh 4d": {"electrons_per_atom": 8.9, "centre_eV": -1.78, "lower_mark_eV": -3.3, "upper_mark_eV": -0.6}}, "states_at_the_fermi_level_per_eV_per_atom": 0.42, "mean_states_per_eV_per_atom_in_ranges_from_the_fermi_level": {"−1.5 to 0 eV": 1.29, "−0.3 to 0 eV": 0.52, "0 to 0.3 eV": 0.38, "0 to 1.5 eV": 0.27}, "shares_at_the_fermi_level_percent": {"Rh 4d": 56, "the rest": 44}, "states_at_the_fermi_level_per_eV_per_atom_of_its_element": {"Rh 4d": 0.55}}, "ground_state": {"method": "r²SCAN", "program": "our DFT code", "energy_above_hull_meV_per_atom": 6, "magnetic_order": "none"}, "notes_on_the_results": {"notes": ["Within 1.5 eV of the Fermi level the density of states, per eV and atom and averaged over about 0.1 eV, is highest (1.83) at −0.90 eV. It stays above half of that from −2.08 to −0.38 eV, which reaches beyond those 1.5 eV. Within 1.5 eV of the Fermi level it is lowest (0.19) at +0.85 eV.", "The rest of the states lies in shells that aren't named, such as most elements' outer s, or in no orbital, as between the atoms. At the Fermi level it is so large that the named shells are a poor description. Most metals' empty p shells aren't projected on, so their neighbours' counts and shares take in part of that weight."]}, "run_times": {"this_property": ["Our DFT code, r²SCAN single point with density of states (7 atoms, 11×11×11 k-mesh, 21×21×21 k-mesh for the density of states): 21 s on 16 vCPUs (AMD EPYC)."]}}